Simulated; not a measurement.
{"material": "I4mm Pb₂ZrTiO₆(110) [perovskite (100)] on Pnma SrZrO₃(010)", "family": "junctions of semiconductors and insulators", "design": {"substrate": "SrZrO3", "film": "Pb2ZrTiO6", "fit": 1}, "method": "One abrupt interface between two stoichiometric slabs in vacuum, at 0 K, with the film strained to the substrate. Indices are on the axes of each space group's standard setting. Each crystal was relaxed beforehand in r²SCAN+rVV10 in VASP. The learned potential PET-MAD ranked its faces and endings, and with D3 chose the arrangement, and but for magnetic metals and some other magnets set the film's thinning and inner displacements and each slab's far face, which DFT holds as they are. r²SCAN+rVV10 in our DFT code (PAW, 480 eV, dipole correction) relaxed up to 6 Å on each side of the interface, and the same atoms of each slab alone, for up to three pairs of endings. The values are those of the pair with the highest work of separation less the cost of its two cuts, which is the potential's less what the bare slabs gain in DFT. Band edges are those of the unstrained bulk crystals in HSE06, plus any spin–orbit shift, lined up by the atoms' potentials in each slab's middle, and followed to the interface along any field there. The spin–orbit shifts of Pb₂ZrTiO₆ are HSE06's own, on that build. They're how far the whole zone's edges move, against the mean potential, when the coupling is turned on. The spin–orbit shifts of SrZrO₃ are from r²SCAN in VASP.", "check_against_measurements": {"summary": "The valence offsets were compared with published measurements on 103 pairs, whatever face was measured, and the conduction offsets on 40, many of them derived from measured gaps. They were 0.91 and 0.93 eV off (root mean square). Half of the valence offsets were within 0.38 eV, but 19 missed by over 1 eV, and the worst by 3.9 eV. Sorted afterwards, those with a face that is said to be made neutral by a partly filled plane, or with a warning of a field, did no better than predicting no change, and those with a gap of over 6 eV were about 1.2 eV off. The work and the dipole are unchecked. About a fifth of the library was added after this comparison: most of its magnets, ordered alloys and semimetals, every crystal of over 24 atoms, and those with Pr, Nd or a noble gas.", "properties": {"valence offset": {"bar": "missed, with a mean error in a change of 0.92 eV, against a bar of 0.35 and 1.76 for predicting no change", "least_change_taken_as_resolved": "0.95 eV"}, "conduction offset": {"bar": "missed, with a mean error in a change of 0.70 eV, against a bar of 0.35 and 1.42 for predicting no change", "least_change_taken_as_resolved": "0.95 eV"}}}, "known_limit": "Our DFT code often warns that a k-mesh, which is shifted off Γ, lacks the crystal's symmetry. For 107 bulk crystals with that warning, the HSE06 gaps were within 0.1 eV of VASP's. Its effect on the slabs is untested.", "warnings": ["Pb₂ZrTiO₆ is a small ordered cell, which stands for a crystal whose mixed atoms are usually disordered. Its gap and band edges may differ from a random one's by a few tenths of an eV.", "Nothing tests how far the two crystals would react in time, or whether this interface could be grown. Other faces, endings or oxygen contents can give very different values."], "caution": "Some of these results are doubtful; see the notes after them.", "substrate": {"formula": "SrZrO3", "space_group": "Pnma", "lattice_lengths_A": [5.826, 8.203, 5.782], "face": "(010)", "cells_in_the_ending": 1, "outer_planes_before_relaxing": "Sr₂O₂, O₂ at 1.7 Å, Zr₂ at 2.1 Å, O₂ at 2.4 Å", "on_the_relaxed_bare_face": "each element's outermost atom lies at a depth of 0.0 Å for O, 0.2 Å for Sr and 2.0 Å for Zr", "hse06_gap_eV": 5.3, "r2scan_rvv10_gap_without_spin_orbit_coupling_eV": 4.28, "spin_orbit_coupling_included": true, "bare_ionisation_energy_eV": 5.27, "bare_electron_affinity_eV": -0.03}, "film": {"formula": "Pb2ZrTiO6", "space_group": "I4mm", "lattice_lengths_A": [5.683, 5.683, 8.287], "face": "(110)", "cells_in_the_ending": 1, "outer_planes_before_relaxing": "ZrTiO₄, Pb₂O₂ at 2.0 Å", "on_the_relaxed_bare_face": "each element's outermost atom lies at a depth of 0.0 Å for O, 0.1 Å for Zr, 0.2 Å for Ti and 1.6 Å for Pb", "note": "The lattice lengths are the unstrained crystal's, and the bare levels the strained film's.", "hse06_gap_eV": 3.11, "r2scan_rvv10_gap_without_spin_orbit_coupling_eV": 2.58, "spin_orbit_coupling_included": true, "bare_ionisation_energy_eV": 5.83, "bare_electron_affinity_eV": 2.72}, "fit": "1 cell of Pb₂ZrTiO₆(110) on 1 of SrZrO₃(010), with [1-1-1] along [001], in 33.7 Å² and 100 atoms; the film is strained by +2.2% and −1.0% in the plane and −0.2% along its normal", "values": {"valence_offset_eV": 1.03, "conduction_offset_eV": -1.16, "work_of_separation_J_per_m2": 2.9, "shortest_distance_across_A": 1.92, "interface_dipole_eV": 1.59, "alignment": "straddling (type I), with the lower conduction edge in Pb₂ZrTiO₆ and the higher valence edge in Pb₂ZrTiO₆"}, "standard_errors": {}, "definitions": {"valence_offset_eV": "The film's valence edge less the substrate's.", "conduction_offset_eV": "The film's conduction edge less the substrate's.", "work_of_separation_J_per_m2": "The energy to part the interface into two relaxed slabs, with the film still strained.", "shortest_distance_across_A": "The shortest distance between an atom of the substrate and one of the film.", "interface_dipole_eV": "How far joining raises the film's levels against the substrate's, from where a common vacuum level puts them."}, "search": ["the learned potential PET-MAD, with D3's dispersion, relaxed 64 placings of 4 pairs of endings, and has a work of separation of 2.96 J/m² for this one", "SrZrO₃ ends, before relaxing and in one cell of its face, in Sr₂O₂, O₂ at 1.7 Å, Zr₂ at 2.1 Å, O₂ at 2.4 Å", "Pb₂ZrTiO₆ ends, before relaxing and in one cell of its face, in ZrTiO₄, Pb₂O₂ at 2.0 Å", "Pb₂ZrTiO₆'s indices are on its ordered cell's axes, and its (110) is the (100) face of its parent perovskite"], "other_endings": ["in the same DFT with SrZrO₃ ending in O₂, Zr₂ at 0.3 Å, O₂ at 0.6 Å, Sr₂O₂ at 2.4 Å, which ranks 0.65 J/m² behind: valence offset +1.00 eV, conduction offset −1.20 eV, dipole +0.09 eV and work of separation 2.24 J/m², with a bare ionisation energy of 6.74 eV for SrZrO₃ and Ti–O nearest across (its joined cell's furthest atom, of O, moved 0.67 Å; less sure, for a slab that may have changed form)", "in the same DFT with SrZrO₃ ending in O₂, Zr₂ at 0.3 Å, O₂ at 0.6 Å, Sr₂O₂ at 2.4 Å and Pb₂ZrTiO₆ ending in Pb₂O₂, ZrTiO₄ at 2.1 Å, which ranks 0.87 J/m² behind: valence offset +0.90 eV, conduction offset −1.29 eV, dipole −0.22 eV and work of separation 1.97 J/m², with a bare ionisation energy of 6.74 eV for SrZrO₃, a bare ionisation energy of 5.62 eV for Pb₂ZrTiO₆ and O–Zr nearest across (its joined cell's furthest atom, of Pb, moved 0.39 Å; less sure, for a slab that may have changed form)"], "bonding": "shortest distance across 1.92 Å (Ti–O, the film's atom first); contacts within 1.17 times their covalent radii and 0.7 Å of both atoms' shortest: Ti–O 3.0 per nm² at 1.92 Å, Zr–O 3.0 per nm² at 2.05 Å, O–Sr 20.8 per nm² at 2.62–3.02 Å", "structure": {"cell_A": [[5.782, 0.0, 0.0], [0.0, 5.826, 0.0], [0.0, 0.0, 51.84]], "symbols": "O O Zr Zr O O Sr Sr O O O O Zr Zr O O Sr Sr O O O O Zr Zr O O Sr Sr O O O O Zr Zr O O Sr Sr O O O O Zr Zr O O Sr Sr O O O Pb Pb O Zr Ti O O O O O Pb Pb O Zr Ti O O O O O Pb Pb O Zr Ti O O O O O Pb Pb O Zr Ti O O O O O Pb Pb O Zr Ti O O O O", "substrate_atoms": 50, "positions_from_the_learned_potential_A": [[4.19, 1.31, 6.62], [4.48, 4.22, 6.61], [2.96, 2.94, 6.89], [5.71, 0.02, 6.89], [1.54, 4.45, 7.11], [1.35, 1.54, 7.11], [2.83, 0.13, 8.73], [0.06, 3.05, 8.73], [3.3, 2.83, 8.84], [5.37, 5.74, 8.84], [1.23, 1.67, 10.57], [1.67, 4.58, 10.57], [0.01, 5.81, 10.9], [2.88, 2.9, 10.9], [4.55, 4.15, 11.2], [4.12, 1.24, 11.2], [2.93, 5.65, 12.94], [5.75, 2.74, 12.94], [2.47, 3.02, 12.94], [0.42, 0.11, 12.94], [4.12, 1.24, 14.67], [4.55, 4.15, 14.67], [2.89, 2.91, 14.99], [0.0, 0.0, 14.99], [1.66, 4.59, 15.3], [1.23, 1.67, 15.3], [2.86, 0.18, 17.04], [0.04, 3.09, 17.04], [3.31, 2.81, 17.04], [5.36, 5.72, 17.04], [1.23, 1.67, 18.78], [1.66, 4.59, 18.78], [0.0, 0.0, 19.09], [2.89, 2.91, 19.09], [4.55, 4.15, 19.4], [4.12, 1.24, 19.4], [2.93, 5.64, 21.16], [5.75, 2.73, 21.15], [2.47, 3.03, 21.13], [0.43, 0.12, 21.12], [4.11, 1.24, 22.9], [4.56, 4.14, 22.87], [2.88, 2.91, 23.19], [0.02, 5.82, 23.17], [1.7, 4.63, 23.46], [1.19, 1.72, 23.45], [2.91, 0.16, 25.29], [0.02, 3.07, 25.27], [3.21, 2.84, 25.25], [5.41, 5.71, 25.2], [5.49, 5.79, 45.23], [3.3, 5.82, 45.07], [0.51, 2.91, 45.08], [2.76, 2.89, 45.11], [0.08, 5.81, 43.24], [3.02, 2.9, 43.28], [1.29, 1.59, 43.26], [4.15, 4.37, 43.2], [4.12, 1.38, 43.21], [1.32, 4.23, 43.25], [2.68, 2.87, 41.26], [0.35, 2.9, 41.23], [3.23, 0.02, 41.09], [5.61, 5.82, 41.13], [2.97, 2.93, 39.2], [0.13, 5.82, 39.21], [4.22, 4.48, 39.21], [1.28, 1.44, 39.2], [1.29, 4.36, 39.21], [4.22, 1.33, 39.2], [5.61, 5.79, 37.26], [3.22, 0.04, 37.28], [0.33, 2.96, 37.11], [2.71, 2.88, 37.13], [0.08, 0.01, 35.19], [3.02, 2.91, 35.19], [1.33, 1.57, 35.19], [4.17, 4.35, 35.19], [4.18, 1.45, 35.2], [1.32, 4.24, 35.19], [2.72, 2.88, 33.25], [0.33, 2.96, 33.27], [3.22, 0.05, 33.1], [5.6, 5.8, 33.12], [2.96, 2.95, 31.18], [0.13, 0.03, 31.21], [4.24, 4.46, 31.17], [1.36, 1.37, 31.24], [1.26, 4.29, 31.22], [4.29, 1.37, 31.11], [5.75, 5.69, 29.26], [3.18, 0.22, 29.22], [0.21, 3.17, 29.23], [2.62, 2.83, 29.12], [0.05, 0.1, 27.2], [2.95, 3.02, 27.16], [1.39, 1.54, 26.92], [4.32, 4.24, 27.31], [4.19, 1.39, 27.34], [1.51, 4.35, 27.0]], "relaxed_positions_A": [[4.19, 1.31, 6.62], [4.48, 4.22, 6.61], [2.96, 2.94, 6.89], [5.71, 0.02, 6.89], [1.54, 4.45, 7.11], [1.35, 1.54, 7.11], [2.83, 0.13, 8.73], [0.06, 3.05, 8.73], [3.3, 2.83, 8.84], [5.37, 5.74, 8.84], [1.23, 1.67, 10.57], [1.67, 4.58, 10.57], [0.01, 5.81, 10.9], [2.88, 2.9, 10.9], [4.55, 4.15, 11.2], [4.12, 1.24, 11.2], [2.93, 5.65, 12.94], [5.75, 2.74, 12.94], [2.47, 3.02, 12.94], [0.42, 0.11, 12.94], [4.12, 1.24, 14.67], [4.55, 4.15, 14.67], [2.89, 2.91, 14.99], [0.0, 0.0, 14.99], [1.66, 4.59, 15.3], [1.23, 1.67, 15.3], [2.86, 0.18, 17.04], [0.04, 3.09, 17.04], [3.31, 2.81, 17.04], [5.36, 5.72, 17.04], [1.23, 1.67, 18.78], [1.66, 4.59, 18.78], [0.0, 0.0, 19.09], [2.89, 2.91, 19.09], [4.55, 4.15, 19.4], [4.12, 1.24, 19.4], [2.93, 5.64, 21.15], [5.75, 2.73, 21.14], [2.47, 3.02, 21.14], [0.43, 0.11, 21.13], [4.11, 1.23, 22.91], [4.56, 4.14, 22.88], [2.88, 2.91, 23.18], [0.02, 5.82, 23.17], [1.69, 4.62, 23.48], [1.2, 1.71, 23.47], [2.91, 0.15, 25.28], [0.02, 3.06, 25.27], [3.22, 2.85, 25.26], [5.41, 5.71, 25.21], [5.49, 5.79, 45.24], [3.3, 5.82, 45.08], [0.51, 2.91, 45.09], [2.76, 2.9, 45.12], [0.08, 5.81, 43.25], [3.01, 2.9, 43.29], [1.29, 1.59, 43.27], [4.15, 4.38, 43.21], [4.12, 1.38, 43.22], [1.32, 4.23, 43.26], [2.67, 2.88, 41.27], [0.35, 2.9, 41.24], [3.23, 0.02, 41.11], [5.6, 5.82, 41.14], [2.97, 2.93, 39.22], [0.13, 5.82, 39.22], [4.22, 4.48, 39.22], [1.28, 1.44, 39.21], [1.29, 4.36, 39.22], [4.21, 1.33, 39.21], [5.61, 5.79, 37.27], [3.22, 0.04, 37.29], [0.33, 2.96, 37.12], [2.71, 2.89, 37.14], [0.08, 0.01, 35.2], [3.02, 2.91, 35.2], [1.33, 1.57, 35.2], [4.17, 4.35, 35.2], [4.18, 1.45, 35.21], [1.32, 4.25, 35.2], [2.71, 2.88, 33.26], [0.33, 2.96, 33.28], [3.22, 0.05, 33.11], [5.6, 5.8, 33.13], [2.96, 2.95, 31.18], [0.12, 0.03, 31.21], [4.24, 4.47, 31.19], [1.36, 1.37, 31.25], [1.26, 4.3, 31.24], [4.29, 1.37, 31.12], [5.75, 5.69, 29.27], [3.18, 0.21, 29.22], [0.22, 3.16, 29.22], [2.62, 2.83, 29.13], [0.05, 0.1, 27.2], [2.96, 3.01, 27.16], [1.39, 1.55, 26.93], [4.32, 4.25, 27.32], [4.19, 1.4, 27.35], [1.5, 4.35, 27.01]], "largest_force_eV_per_A": 0.032}, "notes_on_the_results": {"warnings": ["In the joined cell, through much of the slab of Pb₂ZrTiO₆, some distances between neighbours have changed by about 0.3 Å beyond any strain, so it may no longer have the structure that is named.", "The comparison with measurements had no search of the whole zone, and took every spin–orbit shift from r²SCAN, so it doesn't test how the edges of Pb₂ZrTiO₆ are found here."]}, "run_times": ["structure search with the learned potential PET-MAD and D3 (100 atoms): 325 s on 16 vCPUs (AMD EPYC).", "r²SCAN+rVV10 potentials and edges of a bulk crystal in our DFT code, 2 runs (10 to 20 atoms): 7 s each on 16 vCPUs (AMD EPYC).", "HSE06 band edges of a bulk crystal in our DFT code (20 atoms): 8 s on 60 vCPUs (AMD EPYC).", "HSE06 band edges of a bulk crystal in our DFT code (10 atoms): 39 s on 16 vCPUs (Intel Xeon).", "r²SCAN+rVV10 relaxation of a slab in our DFT code, 7 runs (50 to 100 atoms): 73 to 554 s each on 16 vCPUs (Intel Xeon).", "r²SCAN+rVV10 single point of a slab in our DFT code, 7 runs (50 to 100 atoms): 19 to 142 s each on 16 vCPUs (AMD EPYC, Intel Xeon).", "HSE06 band edges of SrZrO₃, at listed points and over the zone, in our DFT code (20 atoms): 13 s on 16 vCPUs (Intel Xeon).", "HSE06 band edges of Pb₂ZrTiO₆, at listed points and over the zone, in our DFT code (10 atoms): 21 s on 16 vCPUs (AMD EPYC).", "HSE06 band edges of Pb₂ZrTiO₆ over the zone, without and with spin–orbit coupling, each started from r²SCAN, in our DFT code (10 atoms): 351 s on 16 vCPUs (Intel Xeon)."]}